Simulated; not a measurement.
{"material": "Cmcm HfSi₂(021) on P-4m2 Ga₂AsP(112) [zincblende (110)]", "family": "metals on semiconductors and insulators", "design": {"substrate": "Ga2AsP", "film": "HfSi2", "fit": 1}, "method": "One abrupt interface between two stoichiometric slabs in vacuum, at 0 K, with the film strained to the substrate. Indices are on the axes of each space group's standard setting. Each crystal was relaxed beforehand in r²SCAN+rVV10 in VASP. The learned potential PET-MAD ranked its faces and endings, and with D3 chose the arrangement, and but for magnetic metals and some other magnets set the film's thinning and inner displacements and each slab's far face, which DFT holds as they are. r²SCAN+rVV10 in our DFT code (PAW, 480 eV, dipole correction) relaxed up to 6 Å on each side of the interface, and the same atoms of each slab alone, for up to three pairs of endings. The values are those of the pair with the highest work of separation less the cost of its two cuts, which is the potential's less what the bare slabs gain in DFT. Band edges are those of the unstrained bulk crystals in HSE06, plus any spin–orbit shift from r²SCAN in VASP, lined up by the atoms' potentials in each slab's middle, and followed to the interface along any field there.", "check_against_measurements": {"summary": "The barriers were compared with published measurements on 249 pairs, whatever face was measured and with a pair's two barriers related by its measured gap, and were 0.45 eV off for electrons and 0.53 for holes (root mean square), with the largest misses on wide gaps. Their differences between two substrates under one metal beat predicting none, though for electrons only narrowly without the gaps of over 5 eV, but those between two metals on one substrate didn't: they were 0.44 eV off against 0.38, though 70% of those measured at 0.2 eV or more had the right sign. The works were compared with those of 62 pairs, mostly from liquid drops on ceramics or glass and then raised by 28% (the median by which the solid metals' calculated surface energies exceed their liquids' measured surface tensions), and were 0.76 J/m² too high on average, most of all on nitrides, SiC and diamond, and their differences were worse than predicting none (1.04 against 0.54 J/m²). The dipole is unchecked. Where two metals' barriers were calculated to differ by 0.65 eV or more, the measured difference was typically a third of that, so a ranking of metals is the calculation's, and may not hold in real contacts. The 25 electron barriers that were calculated at 0.6 eV or less, with 1.5 eV or more for holes, were 0.5 eV too low on average. About a fifth of the library was added after this comparison: most of its magnets, ordered alloys and semimetals, every crystal of over 24 atoms, and those with Pr, Nd or a noble gas. Eleven electron barriers with those metals, seven of them Cr's, were then 0.77 eV off, or 0.43 without Cr on BN, which was 2.2 eV too low. Three more were stopped unfinished.", "properties": {"electron barrier": {"bar": "missed, with an error in a change of substrate of 0.63 eV, against a bar of 0.40 and 1.31 for predicting no change", "least_change_taken_as_resolved": "0.65 eV"}, "hole barrier": {"bar": "missed, with an error in a change of substrate of 0.80 eV, against a bar of 0.40 and 1.71 for predicting no change", "least_change_taken_as_resolved": "0.8 eV"}}, "failed": {"a barrier's change between two metals on one substrate": "an error of 0.44 eV, against a bar of 0.40 and 0.38 for predicting no change", "work of separation": "an error in a change of 1.04 J/m², against a bar of 0.45 and 0.54 for predicting no change"}}, "known_limit": "Against measurements of liquid metals on crystals with a gap, this method's works of separation did worse than predicting no change. They are those of ideal, clean faces, and can be many times the measured ones, above all on diamond, SiC and nitrides.", "warnings": ["Ga₂AsP is a small ordered cell, which stands for a crystal whose mixed atoms are usually disordered. Its gap and band edges may differ from a random one's by a few tenths of an eV.", "Nothing tests how far the two crystals would react in time, or whether this interface could be grown. Other faces, endings or oxygen contents can give very different values."], "caution": "Some of these results are doubtful; see the notes after them.", "substrate": {"formula": "Ga2AsP", "space_group": "P-4m2", "lattice_lengths_A": [3.912, 3.912, 5.561], "face": "(112)", "cells_in_the_ending": 1, "outer_planes_before_relaxing": "Ga₂AsP, Ga₂AsP at 2.0 Å", "on_the_relaxed_bare_face": "each element's outermost atom lies at a depth of 0.0 Å for As, 0.1 Å for P and 0.7 Å for Ga", "hse06_gap_eV": 1.76, "r2scan_rvv10_gap_without_spin_orbit_coupling_eV": 1.45, "spin_orbit_coupling_included": true, "bare_ionisation_energy_eV": 5.39, "bare_electron_affinity_eV": 3.63}, "film": {"formula": "HfSi2", "space_group": "Cmcm", "lattice_lengths_A": [3.649, 14.542, 3.638], "face": "(021)", "cells_in_the_ending": 1, "outer_planes_before_relaxing": "Si, Si at 0.3 Å, Hf₂ at 1.2 Å, Si at 2.0 Å", "on_the_relaxed_bare_face": "each element's outermost atom lies at a depth of 0.0 Å for Si and 1.1 Å for Hf", "note": "The lattice lengths are the unstrained crystal's, and the bare levels the strained film's.", "bare_work_function_eV": 4.84}, "fit": "3 cells of HfSi₂(021) on 2 of Ga₂AsP(112), with [3-12] along [20-1], in 86.8 Å² and 168 atoms; the film is strained by +1.1% and −3.5% in the plane and +0.5% along its normal", "values": {"electron_barrier_eV": 0.83, "hole_barrier_eV": 0.93, "work_of_separation_J_per_m2": 1.21, "shortest_distance_across_A": 2.18, "interface_dipole_eV": 0.37}, "standard_errors": {}, "definitions": {"electron_barrier_eV": "The substrate's conduction edge less the Fermi level.", "hole_barrier_eV": "The Fermi level less the substrate's valence edge.", "work_of_separation_J_per_m2": "The energy to part the interface into two relaxed slabs, with the film still strained.", "shortest_distance_across_A": "The shortest distance between an atom of the substrate and one of the film.", "interface_dipole_eV": "How far joining raises the film's levels against the substrate's, from where a common vacuum level puts them."}, "search": ["the learned potential PET-MAD, with D3's dispersion, relaxed 32 placings, and has a work of separation of 1.44 J/m² for this one", "Ga₂AsP ends, before relaxing and in one cell of its face, in Ga₂AsP, Ga₂AsP at 2.0 Å", "HfSi₂ ends, before relaxing and in one cell of its face, in Si, Si at 0.3 Å, Hf₂ at 1.2 Å, Si at 2.0 Å", "Ga₂AsP's indices are on its ordered cell's axes, and its (112) is the (110) face of its parent zincblende"], "other_endings": [], "bonding": "shortest distance across 2.18 Å (Si–P, the film's atom first); contacts within 1.17 times their covalent radii and 0.7 Å of both atoms' shortest: Si–P 2.3 per nm² at 2.18–2.23 Å, Si–Ga 5.8 per nm² at 2.36–2.65 Å, Si–As 3.5 per nm² at 2.40–2.69 Å, Hf–P 2.3 per nm² at 2.70–2.80 Å, Hf–Ga 4.6 per nm² at 2.74–3.06 Å, Hf–As 2.3 per nm² at 2.90–3.14 Å", "structure": {"cell_A": [[5.533, 7.845, 0.0], [-5.533, 7.845, 0.0], [0.0, 0.0, 50.4]], "symbols": "Ga As P Ga Ga As P Ga Ga As P Ga Ga As P Ga Ga As P Ga Ga As P Ga Ga As P Ga Ga As P Ga Ga As P Ga Ga As P Ga Ga As P Ga Ga As P Ga Ga As P Ga Ga As P Ga Ga As P Ga Ga As P Ga Ga As P Ga Ga As P Ga Ga As P Ga Ga As P Ga Ga As P Ga Ga As P Ga Ga As P Ga Ga As P Ga Si Si Hf Hf Si Si Si Si Hf Hf Si Si Si Si Hf Hf Si Si Si Si Hf Hf Si Si Si Si Hf Hf Si Si Si Si Hf Hf Si Si Si Si Hf Hf Si Si Si Si Hf Hf Si Si Si Si Hf Hf Si Si Si Si Hf Hf Si Si Si Si Hf Hf Si Si Si Si Hf Hf Si Si", "substrate_atoms": 96, "positions_from_the_learned_potential_A": [[1.82, 3.82, 8.15], [2.96, 5.83, 7.48], [-2.62, 9.69, 7.6], [1.74, 7.78, 8.19], [-1.37, 9.68, 9.62], [-0.01, 3.85, 9.71], [-0.0, 7.76, 9.75], [-1.41, 13.69, 9.65], [1.41, 7.74, 11.67], [-2.74, 9.74, 11.66], [2.79, 5.8, 11.65], [1.39, 3.88, 11.71], [-1.38, 13.61, 13.6], [0.0, 7.76, 13.63], [-0.0, 3.84, 13.63], [-1.38, 9.76, 13.67], [1.38, 3.82, 15.56], [2.77, 5.81, 15.59], [-2.77, 9.74, 15.59], [1.38, 7.81, 15.63], [-1.38, 9.71, 17.52], [-0.0, 3.86, 17.55], [0.0, 7.78, 17.55], [-1.38, 13.7, 17.59], [1.38, 7.76, 19.48], [-2.77, 9.76, 19.52], [2.77, 5.83, 19.52], [1.38, 3.91, 19.55], [-1.38, 13.65, 21.44], [-0.0, 7.8, 21.48], [-0.0, 3.88, 21.48], [-1.38, 9.8, 21.51], [1.38, 3.86, 23.4], [2.77, 5.85, 23.44], [-2.77, 9.78, 23.44], [-4.15, 7.85, 23.47], [-1.35, 9.74, 25.3], [0.02, 3.89, 25.41], [-0.03, 7.81, 25.36], [4.15, 5.9, 25.44], [1.33, 7.79, 27.25], [-2.76, 9.75, 27.26], [2.76, 5.93, 27.36], [1.49, 3.91, 27.34], [3.51, 6.78, 29.44], [-5.01, 7.29, 29.46], [0.16, 3.85, 29.24], [-1.64, 9.7, 29.34], [1.82, 11.66, 8.15], [-2.58, 5.83, 7.48], [2.92, 9.69, 7.6], [-3.8, 7.78, 8.19], [4.16, 9.68, 9.62], [-0.01, 11.7, 9.71], [-0.0, 15.6, 9.75], [-1.41, 5.85, 9.65], [-4.12, 7.74, 11.67], [2.8, 9.74, 11.66], [-2.75, 5.8, 11.65], [1.39, 11.72, 11.71], [-1.38, 5.77, 13.6], [-0.0, 15.61, 13.63], [-0.0, 11.69, 13.63], [4.15, 9.76, 13.67], [1.38, 11.66, 15.56], [-2.77, 5.81, 15.59], [2.77, 9.74, 15.59], [-4.15, 7.81, 15.63], [4.15, 9.71, 17.52], [-0.0, 11.71, 17.55], [0.0, 15.63, 17.55], [-1.38, 5.86, 17.59], [-4.15, 7.76, 19.48], [2.77, 9.76, 19.52], [-2.77, 5.83, 19.52], [1.38, 11.75, 19.55], [-1.38, 5.81, 21.44], [-0.0, 15.65, 21.48], [-0.0, 11.73, 21.48], [4.15, 9.8, 21.51], [1.38, 11.7, 23.4], [-2.77, 5.85, 23.44], [2.77, 9.78, 23.44], [1.38, 7.85, 23.47], [4.15, 9.75, 25.4], [-0.0, 11.74, 25.43], [-0.02, 15.66, 25.42], [-1.36, 5.85, 25.36], [-4.08, 7.75, 27.26], [2.8, 9.73, 27.49], [-2.79, 5.78, 27.23], [1.35, 11.69, 27.44], [-1.25, 5.69, 28.96], [-0.08, 7.8, 29.3], [0.08, 11.31, 29.51], [3.21, 9.82, 29.94], [-2.35, 9.73, 42.92], [-2.35, 6.13, 42.47], [1.34, 3.55, 41.83], [-4.2, 8.07, 41.62], [1.34, 13.25, 40.97], [-2.35, 9.93, 40.58], [-2.35, 7.74, 39.68], [1.34, 4.55, 39.26], [1.34, 1.93, 38.61], [-4.2, 6.38, 38.32], [-2.35, 11.58, 37.66], [-2.35, 8.36, 37.31], [-2.35, 6.2, 36.38], [1.35, 2.96, 36.04], [-4.2, 8.18, 35.35], [3.18, 4.78, 35.08], [-2.34, 10.0, 34.43], [-2.33, 6.79, 34.05], [1.3, 4.55, 33.1], [-4.21, 9.26, 32.76], [-4.18, 6.59, 32.14], [-2.31, 11.03, 31.93], [-2.37, 8.45, 31.36], [-2.51, 4.95, 30.82], [1.34, 9.73, 42.92], [1.34, 6.13, 42.47], [-0.51, 11.39, 41.83], [-0.51, 8.07, 41.62], [-0.51, 5.41, 40.97], [1.34, 9.93, 40.58], [1.34, 7.74, 39.68], [-0.51, 12.4, 39.26], [-0.51, 9.77, 38.61], [-0.51, 6.38, 38.32], [1.34, 11.58, 37.66], [1.34, 8.36, 37.31], [1.34, 6.2, 36.38], [-0.52, 10.81, 36.04], [-0.49, 8.18, 35.36], [1.34, 12.63, 35.08], [1.34, 10.0, 34.43], [1.31, 6.74, 34.04], [-0.49, 12.45, 33.08], [-0.48, 9.18, 32.75], [-0.51, 6.53, 32.06], [1.36, 11.01, 31.85], [1.38, 8.38, 31.17], [1.46, 4.9, 30.74], [-0.5, 1.89, 42.92], [-0.5, 13.97, 42.47], [-2.35, 3.55, 41.83], [3.18, 8.07, 41.62], [3.18, 5.41, 40.97], [-0.51, 2.08, 40.58], [5.03, 7.74, 39.68], [-2.35, 4.55, 39.26], [3.18, 9.77, 38.61], [3.18, 6.38, 38.32], [-0.51, 3.74, 37.66], [5.03, 8.36, 37.31], [-0.51, 14.04, 36.38], [3.18, 10.81, 36.04], [3.17, 8.16, 35.38], [-0.51, 4.78, 35.08], [-0.52, 2.15, 34.42], [-0.51, 14.61, 34.05], [-2.35, 4.63, 33.13], [3.16, 9.21, 32.9], [3.15, 6.54, 32.13], [-0.57, 3.18, 31.84], [4.99, 8.44, 31.25], [-0.45, 13.08, 30.69]], "relaxed_positions_A": [[1.82, 3.82, 8.15], [2.96, 5.83, 7.48], [-2.62, 9.69, 7.6], [1.74, 7.78, 8.19], [-1.37, 9.68, 9.62], [-0.01, 3.85, 9.71], [-0.0, 7.76, 9.75], [-1.41, 13.69, 9.65], [1.41, 7.74, 11.67], [-2.74, 9.74, 11.66], [2.79, 5.8, 11.65], [1.39, 3.88, 11.71], [-1.38, 13.61, 13.6], [0.0, 7.76, 13.63], [0.0, 3.84, 13.63], [-1.38, 9.76, 13.67], [1.38, 3.82, 15.56], [2.77, 5.81, 15.59], [-2.77, 9.74, 15.59], [1.38, 7.81, 15.63], [-1.38, 9.71, 17.52], [0.0, 3.86, 17.55], [0.0, 7.78, 17.55], [-1.38, 13.7, 17.59], [1.38, 7.76, 19.48], [-2.77, 9.76, 19.52], [2.77, 5.83, 19.52], [1.38, 3.91, 19.55], [-1.38, 13.65, 21.44], [0.0, 7.8, 21.48], [0.0, 3.88, 21.48], [-1.38, 9.8, 21.51], [1.38, 3.86, 23.4], [2.77, 5.85, 23.44], [-2.77, 9.78, 23.44], [-4.15, 7.85, 23.47], [-1.35, 9.76, 25.32], [0.03, 3.89, 25.41], [-0.02, 7.83, 25.35], [4.17, 5.91, 25.43], [1.33, 7.82, 27.26], [-2.73, 9.77, 27.28], [2.75, 5.94, 27.33], [1.49, 3.92, 27.36], [3.55, 6.63, 29.44], [-5.04, 7.24, 29.46], [0.16, 3.91, 29.27], [-1.6, 9.69, 29.38], [1.82, 11.66, 8.15], [-2.58, 5.83, 7.48], [2.92, 9.69, 7.6], [-3.8, 7.78, 8.19], [4.16, 9.68, 9.62], [-0.01, 11.7, 9.71], [-0.0, 15.6, 9.75], [-1.41, 5.85, 9.65], [-4.12, 7.74, 11.67], [2.8, 9.74, 11.66], [-2.75, 5.8, 11.65], [1.39, 11.72, 11.71], [-1.38, 5.77, 13.6], [0.0, 15.61, 13.63], [0.0, 11.69, 13.63], [4.15, 9.76, 13.67], [1.38, 11.66, 15.56], [-2.77, 5.81, 15.59], [2.77, 9.74, 15.59], [-4.15, 7.81, 15.63], [4.15, 9.71, 17.52], [0.0, 11.71, 17.55], [0.0, 15.63, 17.55], [-1.38, 5.86, 17.59], [-4.15, 7.76, 19.48], [2.77, 9.76, 19.52], [-2.77, 5.83, 19.52], [1.38, 11.75, 19.55], [-1.38, 5.81, 21.44], [0.0, 15.65, 21.48], [0.0, 11.73, 21.48], [4.15, 9.8, 21.51], [1.38, 11.7, 23.4], [-2.77, 5.85, 23.44], [2.77, 9.78, 23.44], [1.38, 7.85, 23.47], [4.14, 9.76, 25.41], [0.01, 11.75, 25.42], [-0.01, 15.68, 25.41], [-1.35, 5.87, 25.36], [-4.1, 7.81, 27.28], [2.79, 9.77, 27.49], [-2.8, 5.85, 27.19], [1.35, 11.76, 27.46], [-1.3, 5.71, 28.96], [-0.07, 7.78, 29.3], [0.09, 11.32, 29.52], [3.19, 9.85, 29.95], [-2.35, 9.72, 42.99], [-2.35, 6.12, 42.54], [1.33, 3.54, 41.9], [-4.2, 8.05, 41.69], [1.33, 13.24, 41.04], [-2.35, 9.92, 40.65], [-2.36, 7.73, 39.75], [1.33, 4.54, 39.33], [1.33, 1.92, 38.68], [-4.2, 6.37, 38.39], [-2.36, 11.57, 37.73], [-2.36, 8.34, 37.38], [-2.36, 6.18, 36.45], [1.34, 2.94, 36.09], [-4.2, 8.16, 35.41], [3.17, 4.77, 35.14], [-2.35, 10.0, 34.5], [-2.34, 6.8, 34.08], [1.3, 4.54, 33.17], [-4.23, 9.24, 32.78], [-4.19, 6.57, 32.15], [-2.32, 11.03, 32.03], [-2.39, 8.45, 31.39], [-2.48, 4.94, 30.85], [1.34, 9.72, 42.99], [1.33, 6.12, 42.54], [-0.51, 11.38, 41.9], [-0.51, 8.05, 41.69], [-0.51, 5.39, 41.04], [1.33, 9.92, 40.65], [1.33, 7.73, 39.75], [-0.51, 12.39, 39.33], [-0.51, 9.76, 38.68], [-0.51, 6.37, 38.39], [1.33, 11.57, 37.73], [1.33, 8.34, 37.38], [1.33, 6.18, 36.45], [-0.51, 10.79, 36.1], [-0.5, 8.16, 35.42], [1.34, 12.62, 35.14], [1.32, 9.98, 34.47], [1.3, 6.74, 34.09], [-0.49, 12.42, 33.19], [-0.47, 9.15, 32.76], [-0.52, 6.5, 32.13], [1.35, 11.01, 31.88], [1.39, 8.36, 31.19], [1.47, 4.88, 30.8], [-0.51, 1.87, 42.99], [-0.51, 13.96, 42.54], [-2.35, 3.54, 41.9], [3.18, 8.05, 41.69], [3.18, 5.39, 41.04], [-0.51, 2.07, 40.65], [5.02, 7.73, 39.75], [-2.36, 4.54, 39.33], [3.18, 9.76, 38.68], [3.18, 6.37, 38.39], [-0.51, 3.73, 37.73], [5.02, 8.34, 37.38], [-0.51, 14.03, 36.45], [3.17, 10.78, 36.11], [3.17, 8.14, 35.43], [-0.51, 4.76, 35.14], [-0.52, 2.14, 34.47], [-0.5, 14.61, 34.09], [-2.35, 4.62, 33.18], [3.16, 9.2, 32.94], [3.14, 6.53, 32.15], [-0.57, 3.16, 31.87], [4.96, 8.43, 31.25], [-0.48, 12.98, 30.82]], "largest_force_eV_per_A": 0.066}, "notes_on_the_results": {"warnings": ["The crystals have begun to react or mix, and the values include that. These atoms have lost at least half of their shortest bonds to their own crystal, and are bonded to the other: 1 Ga of Ga₂AsP (from As to Si)."]}, "run_times": ["structure search with the learned potential PET-MAD and D3 (168 atoms): 294 s on 16 vCPUs (AMD EPYC).", "r²SCAN+rVV10 potentials and edges of a bulk crystal in our DFT code (4 atoms): 7 s on 16 vCPUs (Intel Xeon).", "HSE06 band edges of a bulk crystal in our DFT code (4 atoms): 6 s on 16 vCPUs (AMD EPYC).", "r²SCAN+rVV10 relaxation of a slab in our DFT code, 3 runs (72 to 168 atoms): 86 to 447 s each on 16 vCPUs (AMD EPYC, Intel Xeon).", "r²SCAN+rVV10 single point of a slab in our DFT code (168 atoms): 336 s on 60 vCPUs (Intel Xeon).", "r²SCAN+rVV10 single point of a slab in our DFT code, 2 runs (72 to 96 atoms): 115 to 183 s each on 16 vCPUs (AMD EPYC, Intel Xeon)."]}